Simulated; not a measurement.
{"material": "amorphous Si₅₂Ta₃₁Y₁₇ oxide", "family": "silicate, aluminate and oxynitride glasses", "design": {"Al": 0, "Mg": 0, "Sr": 0, "La": 0, "Y": 17, "Sc": 0, "Ta": 31, "Ti": 0, "nitrogen": 0}, "nominal_atomic_percent": {"Si": 16.94, "Ta": 10.1, "Y": 5.54, "O": 67.43}, "method": "One small cell of this glass, which a learned potential quenched from the melt. r²SCAN in the DFT code relaxed the atoms without spin, in a cell whose volume the potential had set, and HSE06 was run on the result. A gap lies between a cell's highest filled and lowest empty levels at Γ, so tail and defect states count. The formation energy is from the elements' crystals and O₂ and N₂ molecules, with no correction. The quench is many orders of magnitude faster than any real melt's, and the glass has no hydrogen or pores, so a deposited film may be denser or lighter. This composition may crystallise or unmix when it is really melted.", "check_against_measurements": "None of these values has been checked against measurements.", "atoms_in_the_cell": {"O": 54, "Si": 14, "Ta": 8, "Y": 4}, "shows_crystalline_order": false, "formation_energy_ev_per_atom": -3.05, "r2scan_gap_ev": 4.096, "hse06_gap_ev": 5.234, "relaxation": {"converged": true, "steps": 9, "energy_change_ev": -0.217, "largest_force_left_ev_per_angstrom": 0.043}, "structure_from_the_learned_potential": {"cubic_cell_side_angstrom": 10.567, "positions_angstrom": {"O": [[2.537, 1.292, 6.202], [9.348, 5.161, 0.317], [0.612, 0.689, 1.206], [4.044, 3.16, 8.866], [6.35, 2.344, 3.912], [3.531, 4.108, 5.398], [9.688, 4.227, 3.437], [9.018, 1.365, 10.303], [1.168, 2.973, 2.416], [8.883, 6.093, 5.941], [5.192, 0.477, 2.525], [6.589, 8.381, 8.499], [0.084, 7.383, 0.713], [9.316, 0.439, 5.614], [8.184, 1.248, 7.846], [8.17, 9.655, 0.981], [1.605, 5.073, 3.859], [5.1, 8.687, 0.236], [2.812, 0.915, 3.583], [6.471, 7.425, 5.66], [8.938, 6.775, 2.643], [1.38, 2.872, 10.362], [7.191, 10.377, 4.15], [8.4, 3.13, 5.425], [6.931, 4.532, 2.107], [8.53, 2.006, 2.385], [2.865, 9.395, 5.021], [6.41, 7.191, 3.02], [0.177, 1.694, 7.386], [6.913, 2.839, 9.702], [6.928, 5.837, 7.944], [4.053, 8.217, 6.936], [1.899, 5.447, 10.407], [5.274, 5.344, 0.286], [7.124, 5.096, 4.575], [5.985, 3.712, 6.795], [0.431, 6.668, 8.789], [4.127, 4.807, 3.014], [0.763, 2.871, 5.044], [2.465, 8.007, 10.297], [3.906, 7.087, 1.793], [3.138, 9.687, 1.611], [4.334, 5.781, 7.698], [7.86, 7.211, 0.195], [8.847, 8.486, 4.959], [3.125, 1.742, 1.208], [3.471, 6.739, 4.787], [9.844, 9.691, 7.796], [1.867, 3.639, 7.398], [6.692, 0.198, 9.718], [4.868, 0.551, 5.165], [1.452, 7.588, 6.237], [9.646, 10.197, 3.155], [8.92, 4.194, 8.088]], "Si": [[2.922, 7.957, 5.77], [0.629, 3.776, 3.712], [3.25, 0.38, 5.063], [9.534, 0.583, 7.222], [1.239, 6.925, 10.193], [1.346, 2.391, 6.477], [1.462, 2.039, 1.15], [8.751, 10.05, 4.472], [5.936, 0.803, 3.96], [9.225, 6.64, 1.027], [3.603, 8.347, 0.848], [3.602, 0.52, 2.224], [7.666, 1.477, 9.377], [3.156, 5.226, 4.289]], "Ta": [[9.283, 0.549, 1.484], [7.868, 3.477, 3.513], [7.902, 6.871, 4.299], [4.164, 4.009, 7.231], [5.668, 7.235, 7.294], [7.816, 4.486, 6.579], [6.853, 8.973, 10.296], [5.426, 5.866, 2.118]], "Y": [[10.13, 7.713, 7.027], [3.455, 3.957, 0.152], [0.331, 4.286, 9.069], [7.353, 4.861, 9.943]]}}, "structure_relaxed_by_dft": {"cubic_cell_side_angstrom": 10.567, "positions_angstrom": {"O": [[2.512, 1.296, 6.208], [9.353, 5.148, 0.306], [0.601, 0.671, 1.161], [4.053, 3.185, 8.847], [6.369, 2.361, 3.915], [3.522, 4.088, 5.377], [9.671, 4.174, 3.398], [8.954, 1.373, 10.327], [1.15, 2.937, 2.414], [8.892, 6.088, 5.919], [5.188, 0.501, 2.554], [6.714, 8.39, 8.468], [0.126, 7.355, 0.745], [9.292, 0.449, 5.619], [8.167, 1.304, 7.84], [8.134, 9.693, 0.993], [1.584, 5.06, 3.846], [5.11, 8.666, 0.187], [2.799, 0.879, 3.593], [6.477, 7.428, 5.672], [8.963, 6.723, 2.65], [1.404, 2.878, 10.368], [7.161, 10.373, 4.175], [8.403, 3.167, 5.398], [6.941, 4.556, 2.088], [8.501, 2.004, 2.369], [2.88, 9.389, 5.069], [6.436, 7.21, 3.012], [0.155, 1.69, 7.385], [6.858, 2.829, 9.69], [6.909, 5.834, 7.925], [4.064, 8.154, 6.957], [1.929, 5.435, 10.401], [5.264, 5.364, 0.317], [7.124, 5.116, 4.555], [6.02, 3.7, 6.777], [0.427, 6.666, 8.816], [4.111, 4.824, 3.018], [0.741, 2.859, 5.047], [2.49, 7.995, 10.296], [3.941, 7.143, 1.83], [3.157, 9.698, 1.591], [4.37, 5.746, 7.636], [7.908, 7.24, 0.207], [8.829, 8.488, 4.979], [3.123, 1.732, 1.219], [3.443, 6.727, 4.802], [9.787, 9.705, 7.816], [1.843, 3.642, 7.395], [6.709, 0.169, 9.684], [4.845, 0.602, 5.189], [1.449, 7.595, 6.275], [9.609, 10.207, 3.164], [8.921, 4.205, 8.093]], "Si": [[2.918, 7.942, 5.806], [0.623, 3.751, 3.709], [3.233, 0.384, 5.083], [9.5, 0.597, 7.224], [1.263, 6.913, 10.201], [1.32, 2.395, 6.489], [1.46, 2.019, 1.136], [8.726, 10.051, 4.487], [5.925, 0.821, 3.995], [9.256, 6.618, 1.021], [3.622, 8.356, 0.836], [3.605, 0.523, 2.241], [7.638, 1.486, 9.365], [3.124, 5.217, 4.307]], "Ta": [[9.281, 0.559, 1.491], [7.853, 3.497, 3.483], [7.904, 6.885, 4.265], [4.222, 3.992, 7.187], [5.726, 7.256, 7.306], [7.851, 4.491, 6.575], [6.881, 8.965, 10.283], [5.409, 5.874, 2.144]], "Y": [[10.116, 7.729, 7.046], [3.486, 3.924, 0.111], [0.357, 4.295, 9.07], [7.348, 4.844, 9.953]]}}, "run_times": ["a learned potential's quench at 7 K/ps in LAMMPS, 4 melts to a run, 4 runs (396 to 399 atoms): 3,634 to 4,031 s each on 4 vCPUs (AMD EPYC).", "a learned potential's quench of 6 small cells in LAMMPS (80 atoms): 263 s on 4 vCPUs (AMD EPYC).", "r²SCAN relaxation, 6 runs (76 to 80 atoms): 75 to 226 s each on 16 vCPUs (Intel Xeon).", "r²SCAN single point, 6 runs (76 to 80 atoms): 9 to 28 s each on 16 vCPUs (Intel Xeon).", "HSE06 single point, 6 runs (76 to 80 atoms): 18 to 38 s each on 16 vCPUs (Intel Xeon)."]}